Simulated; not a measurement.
{"series": "Adsorption of HF on amorphous HfO₂", "what_changes": "how the surface is ended", "about": "These values are gathered from the members' own records, and the series may have further members that aren't given here. A pair of members is compared in the methods that have both. The methods disagree on it if two put it in opposite orders, each by more than any stated margin, and it's otherwise too close to tell if one is within that margin. Signs are counted likewise. A percentage is null where the mean size is within the margin. Agreement between methods doesn't show that they're right.", "quantities": [{"quantity": "adsorption energy, in eV", "methods_and_checks": ["Plane-wave PAW DFT, with one adsorbate in a periodic slab's cell. A learned potential proposed the poses, r²SCAN+rVV10 relaxed the best, and the other functionals took its lowest structure, which they relaxed again on metals and left as it was elsewhere, so another form may be lower in them. Each value is for the lowest structure found in which the adsorbate stays whole, counted from the clean slab and the free adsorbate, and is negative for binding. A member that reacted in every start, or in effect in its lowest structure, is missing. Reactions weren't searched for and no barrier was calculated, so a member with no remark on a lower product may be only metastable too. Members can also differ in their cell, as each one's coverage shows, and unlike surfaces in their slab's thickness and in how fully they're ended."], "members": [{"member": "bare amorphous HfO₂", "note": "0.8 per nm²; F bonded to the surface's Hf at 2.45 Å, hydrogen-bonded, reaching below the outermost atoms; the search also met a lower product of a reaction, at -2.87 eV in r²SCAN+rVV10; its class is unchecked against measurements", "r²SCAN+rVV10": -0.85, "rev-vdW-DF2": -0.71, "RPBE-D3": -0.61, "HSE06-D3": -0.7, "ωB97M-V": -0.79}, {"member": "amorphous HfO₂ with 6.7 F per nm²", "note": "0.8 per nm²; F bonded to the surface's Hf at 2.19 Å, hydrogen-bonded, with 1 Hf–F bond of the slab opened, reaching below the outermost atoms; counted from a metastable form of the clean slab; the search also met a lower product of a reaction, at -1.53 eV in r²SCAN+rVV10; its class is unchecked against measurements", "r²SCAN+rVV10": -1.16, "rev-vdW-DF2": -0.99, "RPBE-D3": -0.84, "HSE06-D3": -1.06, "ωB97M-V": -1.03}, {"member": "amorphous HfO₂ with 6.7 OH per nm²", "note": "0.8 per nm²; H bonded to the surface's O at 1.25 Å, hydrogen-bonded, with 1 F–H bond much stretched; the search also met a lower product of a reaction, at -1.55 eV in r²SCAN+rVV10; its class is unchecked against measurements; its own record has a doubt", "r²SCAN+rVV10": -0.97, "rev-vdW-DF2": -0.91, "RPBE-D3": -0.76, "HSE06-D3": -0.95, "ωB97M-V": -0.81}], "agreement": {"margin": 0.05, "all methods": {"on_each_member's_sign": {"agree": 3, "disagree": 0}, "on_each_pair's_order": {"agree": 2, "disagree": 0, "too_close_to_tell": 1}}, "rev-vdW-DF2 against r²SCAN+rVV10": {"on_each_member's_sign": {"agree": 3, "disagree": 0}, "on_each_pair's_order": {"agree": 3, "disagree": 0}, "mean_difference": 0.123, "mean_absolute_difference_as_percent_of_the_mean_size": 12.4, "mean_absolute_difference_in_changes_between_members_as_percent_of_their_mean_size": 35.5}, "RPBE-D3 against r²SCAN+rVV10": {"on_each_member's_sign": {"agree": 3, "disagree": 0}, "on_each_pair's_order": {"agree": 3, "disagree": 0}, "mean_difference": 0.257, "mean_absolute_difference_as_percent_of_the_mean_size": 25.8, "mean_absolute_difference_in_changes_between_members_as_percent_of_their_mean_size": 35.5}, "HSE06-D3 against r²SCAN+rVV10": {"on_each_member's_sign": {"agree": 3, "disagree": 0}, "on_each_pair's_order": {"agree": 3, "disagree": 0}, "mean_difference": 0.09, "mean_absolute_difference_as_percent_of_the_mean_size": 9.1, "mean_absolute_difference_in_changes_between_members_as_percent_of_their_mean_size": 41.9}, "ωB97M-V against r²SCAN+rVV10": {"on_each_member's_sign": {"agree": 3, "disagree": 0}, "on_each_pair's_order": {"agree": 2, "disagree": 0, "too_close_to_tell": 1}, "mean_difference": 0.117, "mean_absolute_difference_as_percent_of_the_mean_size": 11.7, "mean_absolute_difference_in_changes_between_members_as_percent_of_their_mean_size": 32.3}}}]}